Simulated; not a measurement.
{"reaction": "Ti(OH)F3 + H2O → Ti(OH)2F2 + HF", "what": "Protolysis in the gas: the OH of H2O takes the place of F on Ti, and that leaves with its H.", "about": "One reaction of two uncharged molecules in the gas. The first is a precursor for atomic layer or chemical vapour deposition, a fragment of one or the product of its earlier exchanges, and the other a co-reactant, etchant, by-product or radical that it may meet. Such reactions run where doses overlap, and are only analogues of those on a surface. The reaction was listed by rule, so the same pair may react faster in another way, and its molecules may never have been made. Each is taken as a monomer, though some, such as BH3 and many of Al's, dimerise. Formulas show which atoms are joined, and no multiple bonds.", "method": {"program": "PySCF 2.15.1, in Gaussian basis sets with density fitting. Elements beyond Kr have scalar-relativistic core potentials, and lighter ones no relativity.", "search": "The learned potential OrbMol-v2 searched each molecule's shapes, conformers and spins. It sought the path from random guesses with the bonds half made, and by drawing the free molecules together, and followed each saddle down on both sides. Isomers of one complex are taken to interconvert freely.", "structures": "The lowest few forms of each molecule and the lowest path's saddles were relaxed in ωB97X-D3(BJ), in def2-TZVP with def2-SVP on C and H. So were that path's intermediates, and the reactants' complex and the deepest one where the potential binds them by over 34 kJ/mol, in one whole spin. That functional also gave the harmonic vibrations (by finite differences), the dipoles, the Mayer bond orders and the Hirshfeld charges, whose free atoms are spherical, spin-restricted Hartree–Fock ones.", "energies": "Single points on those structures in def2-TZVPD, with no counterpoise correction. ωB97M-V is the main method, and each molecule has the spin that is lowest in it. Open shells are unrestricted, and so is a singlet saddle, pair's complex or molecule with a partly filled d shell, where ωB97X-D3(BJ) finds that lower. Those states were tested for stability only in that functional, from which the others start. The d⁰ molecules of Cr, Ru and Os were tested too, unless a doubt says otherwise, but are taken as open shells only where all four functionals prefer that by 8 kJ/mol or more, since exact exchange favours it. Other singlet molecules are restricted and untested. r²SCAN has no exact exchange, and usually puts barriers too low. Spin–orbit coupling is left out, but for the levels of free O, OH and halogen atoms, which are from separate first-order PBE0 runs in our DFT code.", "CCSD(T)": "On restricted Hartree–Fock orbitals with a frozen core, in def2-TZVPP, plus MP2's change on going to def2-QZVPP. It isn't extrapolated to a complete basis. Transition metals' outer s and p shells, and the d shells of Ga to Br and In to I, are correlated in these valence bases with no counterpoise correction, which overbinds their saddles and complexes (by up to 26 kJ/mol, or 39%, in a few tests in MP2).", "thermal_terms": "Ideal gases at 1 bar, of rigid rotors with unscaled harmonic vibrations, each in one conformer. The entropy of modes under about 100 cm⁻¹ is damped by Grimme's formula. All the methods share these terms.", "rates": "Transition-state theory from the free reactants over each saddle, with Eckart's tunnelling. That is in series with their meeting, as hard spheres 5 Å across, and with the products' parting, by detailed balance with such a meeting (or for a single product, with its falling apart at kT/h). They're forward rates, in the limit of high pressure, with any complex in a steady state. An error of 10 kJ/mol changes one eightfold at 300 °C. The shared entropies' error can be tenfold too, and isn't in the spread."}, "known_errors": ["Against measurements on small molecules, ωB97M-V missed three of our five marks. Its reaction enthalpies are off by 7 kJ/mol on average (8%) in 27 cases with no transition metal, which passed, and by 20 (24%) in 14 with one, which missed. Its 16 rates of abstraction are off threefold on average, which passed. Its 12 other rates are off twentyfold, and their changes between like cases by 106%, which missed. The worst are its only two of transition metals: Ti(NMe2)4 with NH3 is ten million times too slow, for no known reason, and Fe(CO)4 with H2, which changes spin, 20,000 times too fast. Its 20 activation energies are off by 7 kJ/mol (42%), which missed. In that order CCSD(T), which lacks that Ti case, is off by 6%, 16%, elevenfold, eightfold and 21%. Four more cases have no calculated rate. Nearly all the rates are of silanes and germanes, and none is of Mo, W, Ru, Rh or Ir, nor of an exchange between centres, a silylation, an addition to an oxo or a transfer of O.", "In 47 random cases with a rate, most of them small, a separate search from other random starts gave one over ten times higher in 1 (2%), by 300,000 times, and over ten times lower in 2.", "DFT refines only the potential's lowest saddle for a stage, unless that fails. "], "molecules": {"Ti(OH)F3": {"spin": "singlet", "reacting_bonds": ["Ti–F 1.75 Å, order 0.95"], "dipole_D": 2.52, "symmetry_number": 1}, "H2O": {"spin": "singlet", "reacting_bonds": ["H–O 0.96 Å, order 1.00"], "dipole_D": 2.05, "symmetry_number": 2}, "Ti(OH)2F2": {"spin": "singlet", "reacting_bonds": ["Ti–O 1.77 Å, order 1.07"], "dipole_D": 3.31, "symmetry_number": 1}, "HF": {"spin": "singlet", "reacting_bonds": ["H–F 0.93 Å, order 0.97"], "dipole_D": 1.9, "symmetry_number": 1}}, "reaction_enthalpy_at_298_K_kJ_mol": {"ωB97M-V": 42.9, "PW6B95-D3(BJ)": 42.3, "PBE0-D3(BJ)": 42.5, "r²SCAN-D4": 46.9, "CCSD(T)": 37.3, "range": "9.6 kJ/mol, 23% of their mean size", "signs": "agree"}, "of_which_zero_point_kJ_mol": -4.2, "reaction_entropy_at_298_K_J_mol_K": 3.9, "ωB97M-V_reaction_free_energy_at_1_bar_kJ_mol": {"100 °C": 41.4, "200 °C": 40.8, "300 °C": 40.0, "400 °C": 39.0}, "paths": [{"whole_spin": "singlet", "tries": 240, "path": "The lowest found. A lower one may exist.", "stages": [{"saddle_between": "the reactants' complex and the products' complex, by descents in DFT", "imaginary_mode_cm-1": "553i", "enthalpy_over_the_free_reactants_at_298_K_kJ_mol": {"ωB97M-V": 31.5, "PW6B95-D3(BJ)": 35.1, "PBE0-D3(BJ)": 29.7, "r²SCAN-D4": 21.2, "CCSD(T)": 27.8, "range": "13.9 kJ/mol, 48% of their mean size", "signs": "agree"}, "of_which_zero_point_kJ_mol": 1.9, "entropy_at_298_K_J_mol_K": -161.6, "parting": ["Ti–F 2.15 Å, order 0.41", "H–O 1.23 Å, order 0.42"], "forming": ["Ti–O 1.96 Å, order 0.69", "H–F 1.12 Å, order 0.51"], "charge_on_the_first_reactants_atoms_e": -0.07, "structure_Å": "Ti 0.00 0.00 0.00; F 1.43 -0.99 -0.21; F -2.09 0.46 0.27; F 0.42 1.12 1.28; O -0.13 0.77 -1.59; H -0.83 1.39 -1.83; O -1.14 -1.53 0.47; H -2.01 -0.66 0.39; H -1.15 -2.42 0.11"}], "lowest_complexes_found": [{"what": "the reactants' complex", "enthalpy_over_the_free_reactants_at_298_K_kJ_mol": {"ωB97M-V": -43.9, "PW6B95-D3(BJ)": -40.3, "PBE0-D3(BJ)": -39.6, "r²SCAN-D4": -46.2, "range": "6.6 kJ/mol, 16% of their mean size", "signs": "agree"}, "entropy_at_298_K_J_mol_K": -146.8, "parting": ["Ti–F 1.78 Å, order 0.90", "H–O 0.97 Å, order 0.96"], "forming": ["Ti–O 2.29 Å, order 0.33", "H–F 2.46 Å, order 0.00"], "charge_on_the_first_reactants_atoms_e": -0.21}]}], "rates": {"°C": [100, 200, 300, 400], "log10_rate_constant_cm3_per_molecule_and_s": {"ωB97M-V": [-19.3, -18.1, -17.4, -16.8], "PW6B95-D3(BJ)": [-19.8, -18.6, -17.7, -17.1], "PBE0-D3(BJ)": [-19.0, -17.9, -17.2, -16.7], "r²SCAN-D4": [-17.8, -17.0, -16.4, -16.0], "CCSD(T)": [-18.7, -17.7, -17.0, -16.5], "range": [2.0, 1.6, 1.3, 1.1]}, "ωB97M-V_log10_chance_per_collision": [-10.0, -8.9, -8.2, -7.7], "ωB97M-V_limited_at_300_°C_by": "a saddle", "ωB97M-V_tunnelling_factor_at_the_highest_saddle": [1.0, 1.0, 1.0, 1.0]}, "run_times": ["search over shapes, conformers and spins, with the learned potential OrbMol-v2, 4 runs (2 to 7 atoms): 12 to 24 s each on 4 vCPUs (AMD EPYC, Intel Xeon).", "ωB97X-D3(BJ) relaxations and vibrations, and single points in four functionals, in PySCF, 2 runs (6 to 7 atoms): 184 to 210 s each on 8 vCPUs (AMD EPYC).", "ωB97X-D3(BJ) relaxations and vibrations, and single points in four functionals, in PySCF, 2 runs (2 to 3 atoms): 10 to 18 s each on 4 vCPUs (AMD EPYC).", "search for a reaction's path, with the learned potential OrbMol-v2, 2 runs (9 atoms): 233 to 369 s each on 16 vCPUs (AMD EPYC).", "ωB97X-D3(BJ) saddle search and vibrations, and single points in four functionals, in PySCF (9 atoms): 1,240 s on 8 vCPUs (AMD EPYC).", "ωB97X-D3(BJ) relaxation of a complex, its vibrations, and single points in four functionals, in PySCF (9 atoms): 489 s on 8 vCPUs (AMD EPYC).", "CCSD(T) in a triple-zeta basis, and MP2 in that and a quadruple-zeta one, in PySCF (9 atoms): 445 s on 16 vCPUs (AMD EPYC).", "CCSD(T) in a triple-zeta basis, and MP2 in that and a quadruple-zeta one, in PySCF, 2 runs (6 to 7 atoms): 271 to 348 s each on 8 vCPUs (AMD EPYC).", "CCSD(T) in a triple-zeta basis, and MP2 in that and a quadruple-zeta one, in PySCF, 2 runs (2 to 3 atoms): 4 to 5 s each on 4 vCPUs (AMD EPYC)."]}